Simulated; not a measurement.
{"property": "ideal shear strength", "host": "Nb", "host_structure": "bcc", "load": "shear on (1 1 0) along [0 0 1]", "series": ["Ideal strengths of bcc Nb", "The ideal strength of bcc crystals in shear on (1 1 0) along [0 0 1]"], "definition": "The crystal's (1 1 0) planes, whose normal is z, are sheared evenly towards [0 0 1], which is x, with its atoms and the other five stresses relaxed. The ideal strength is the first peak of the true stress against the engineering strain, along a path that keeps the cell's periodicity and the symmetry that the load leaves. It is an upper bound for a crystal with no defects, and real ones usually fail far below it.", "method": "r²SCAN, PBEsol and RPBE each relaxed the crystal and followed its own path, in VASP 6.6.1 (a patched build), in a cell of 1 atom with 16,384 k-points and Methfessel–Paxton smearing of 0.16 eV. All values are from plane waves to 600 eV and the PAW dataset Nb_sv_GW. Stresses were corrected for the basis's Pulay stress. An optimiser of ours relaxed whatever the load's symmetry leaves free, until what was left should change the stress by about 1% or 0.02 GPa, though a point, even the peak, can be some 6% high where the crystal is about to give way. The highest point was then nudged, within that symmetry, and relaxed again more tightly. A fall of under 2% or 0.12 GPa isn't counted as a peak. The peak is the highest calculated point, so its strain can be off by half a step, and its stress can be about 2% low. The runs had no spin, and at the highest stress a start from parallel moments found no lower state. r²SCAN's path was tested near its highest stress, and further back if it was unstable there. The test took the phonons by finite displacements (Phonopy), at the 32 wavevectors of a supercell of 32 atoms with 168 k-points, and long waves in every direction from the elastic constants under that stress. It misses instabilities at other wavevectors, and any that has healed by that strain. Wavevectors are in the conventional cell's reciprocal vectors. There is no spin–orbit coupling, zero-point motion or temperature.", "known_errors": "On the cases calculated so far, the main method missed its check against published measurements, most of them taken from abstracts or at second hand: a crystal's lowest limit in shear differed from the stress at an indenter's first pop-in by 38% (1.9 GPa) at the median of 22 crystals, and was the higher in 12, and the order was right in 83% of the pairs whose measurements differ by over 30%. In a sample of cases, a finer k-mesh with less smearing moved most peaks by under 1%, but several metals' by up to 7%. Where a curve pauses, the mesh can also decide whether that pause counts as the first peak, and so change the value severalfold. Single points in a second code, our DFT code, on the same structures gave most peak stresses within 2%, and all over 1 GPa within 6%. A metal's first slope is less certain than its peak. ", "doubts": ["Some of these results are doubtful; see the notes after them."], "peak_stress_GPa": {"r2SCAN": 16.2, "PBEsol": 17.1, "RPBE": 15.2}, "agreement": "The methods span 1.9 GPa, or 12% of their mean size.", "strain_at_the_peak_percent": {"r2SCAN": 38.5, "PBEsol": 38.5, "RPBE": 38.5}, "how_the_path_ends": {"r2SCAN, PBEsol and RPBE": "The stress passes through a smooth peak."}, "earlier_instability": "In r²SCAN the path becomes unstable at about 33.4% strain and 15.0 GPa, which is 93% of its highest stress, by a soft phonon at q = (0.5, 0.5, 0). Beyond that the crystal would leave this path. It may fail there, or turn into a less symmetric form that carries more, which wasn't followed.", "peak_stress_over_modulus_under_this_load_r2SCAN": 1.504, "unstrained_crystal": {"space_group": "Im-3m (229)", "conventional_cell_to_which_the_indices_refer": {"r2SCAN": {"a_ang": 3.303}, "PBEsol": {"a_ang": 3.272}, "RPBE": {"a_ang": 3.329}}, "modulus_under_this_load_from_the_elastic_constants_r2SCAN_GPa": 10.8, "the_same_from_a_parabola_through_the_path's_first_three_points_r2SCAN_GPa": 12.3, "structure_r2SCAN": {"cell_ang": [[1.652, -2.336, 0.0], [1.652, 2.336, 0.0], [-1.652, 0.0, 2.336]], "atoms_ang": ["Nb 0.000 0.000 0.000"]}}, "path_r2SCAN": {"columns": ["strain_percent", "stress_GPa", "energy_meV_per_atom", "volume_change_percent", "strain_along_z_percent", "the_Nb–Nb_bond_that_stretches_most_ang"], "rows": ["0.0 | 0.0 | 0.0 | 0.0 | 0.0 | 2.861", "1.4 | 0.13 | 0.1 | 0.0 | -0.2 | 2.876", "2.4 | 0.17 | 0.3 | 0.0 | -0.5 | 2.884", "3.0 | 0.14 | 0.4 | 0.0 | -0.8 | 2.887", "3.5 | 0.11 | 0.4 | 0.0 | -1.0 | 2.889", "7.0 | 0.76 | 1.8 | 0.1 | -1.2 | 2.935", "10.5 | 1.97 | 7.2 | 0.3 | -0.7 | 2.994", "14.0 | 3.33 | 17.7 | 0.4 | 0.1 | 3.062", "17.5 | 4.83 | 33.0 | 0.6 | 0.9 | 3.133", "21.0 | 7.09 | 56.3 | 1.0 | 1.3 | 3.195", "24.5 | 9.53 | 89.4 | 1.5 | 2.0 | 3.259", "28.0 | 12.0 | 133.4 | 2.1 | 3.1 | 3.328", "31.5 | 14.2 | 188.2 | 2.6 | 4.4 | 3.396", "35.0 | 15.7 | 253.0 | 3.1 | 6.2 | 3.468", "38.5 | 16.2 | 324.2 | 3.8 | 8.5 | 3.545", "40.2 | 16.0 | 359.9 | 4.0 | 9.6 | 3.584", "42.0 | 15.5 | 394.6 | 4.4 | 10.8 | 3.624"]}, "tests_of_stability_r2SCAN": {"columns": ["strain_percent", "lowest_phonon", "stiffness_of_the_softest_long_wave_GPa"], "rows": ["21.0 | 2.51 THz at q = (0.5, 0.5, 0) | 39.6", "31.5 | 1.28 THz at q = (0.5, 0.5, 0) | 12.9", "35.0 | 1.16i THz at q = (0.5, 0.5, 0) | -5.5"]}, "path_PBEsol_strain_percent_and_stress_GPa": "0.0 0.0; 1.4 0.26; 2.4 0.4; 3.0 0.44; 3.5 0.46; 7.0 1.15; 10.5 2.53; 14.0 3.92; 17.5 5.92; 21.0 8.37; 24.5 10.9; 28.0 13.3; 31.5 15.4; 35.0 16.7; 38.5 17.1; 42.0 16.5", "path_RPBE_strain_percent_and_stress_GPa": "0.0 0.0; 1.4 0.22; 3.5 0.44; 7.0 1.13; 10.5 2.39; 14.0 3.66; 17.5 5.3; 21.0 7.46; 24.5 9.73; 28.0 11.9; 31.5 13.7; 35.0 14.9; 38.5 15.2; 40.2 14.9; 42.0 14.6", "at_the_highest_stress_r2SCAN": {"space_group": "C2/m (12)", "stresses_xx_yy_zz_yz_xz_xy_GPa_tension_positive": [0.0, 0.0, 0.0, 0.0, 16.2, 0.0], "bonds_in_the_cell_with_their_lengths_unstrained_and_here_ang": ["1 Nb–Nb: 2.86 to 3.55", "2 Nb–Nb: 3.30 to 3.56", "2 Nb–Nb: 2.86 to 2.82", "1 Nb–Nb: 3.30 to 3.16", "1 Nb–Nb: 2.86 to 2.62"], "structure": {"cell_ang": [[1.58, -2.335, 0.0], [1.58, 2.335, 0.0], [-0.681, 0.0, 2.534]], "atoms_ang": ["Nb 0.000 0.000 0.000"]}}, "notes_on_the_results": {"doubts": ["In r²SCAN the structure changes abruptly, or the stress dips, just past 2.4% strain and 0.17 GPa, so its highest stress may be another form's."]}, "run_times": ["r²SCAN relaxation of the crystal, in VASP (1 atoms): 208 s on 16 vCPUs (AMD EPYC).", "r²SCAN relaxations along the path, in VASP, 11 runs (1 atoms): 1,254 to 2,169 s each on 16 vCPUs (AMD EPYC, Intel Xeon).", "r²SCAN single point at the peak, and a trial of moments, in VASP (1 atoms): 968 s on 16 vCPUs (AMD EPYC).", "r²SCAN phonons and stiffness of the unstrained crystal, in VASP (32 atoms): 2,210 s on 32 vCPUs (AMD EPYC).", "r²SCAN phonons and stiffness of the strained crystal, in VASP, 3 runs (32 atoms): 8,958 to 18,879 s each on 32 vCPUs (AMD EPYC, Intel Xeon).", "PBEsol relaxation of the crystal, in VASP (1 atoms): 25 s on 16 vCPUs (AMD EPYC).", "PBEsol relaxations along the path, in VASP, 2 runs (1 atoms): 281 to 1,241 s each on 16 vCPUs (AMD EPYC, Intel Xeon).", "RPBE relaxation of the crystal, in VASP (1 atoms): 26 s on 16 vCPUs (AMD EPYC).", "RPBE relaxations along the path, in VASP, 2 runs (1 atoms): 561 to 1,220 s each on 16 vCPUs (AMD EPYC, Intel Xeon)."]}